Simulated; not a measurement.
{"series": "Core-level shifts of the host's atoms around a guest on a site of Al next to O on a site of N in wurtzite AlN", "what_changes": "the guest and the charge, and with them at times the shape or the kind of site", "about": "These values are gathered from the members' own records, and the series may have further members that aren't given here. A pair of members is compared in the methods that have both. The methods disagree on it if two put it in opposite orders, each by more than any stated margin, and it's otherwise too close to tell if one is within that margin. Signs are counted likewise. A percentage is null where the mean size is within the margin. Agreement between methods doesn't show that they're right.", "quantities": [{"quantity": "the N 1s shift of any N that is bonded to H, or else of the defect's own N, or else of the one whose bonds it changes most, or if our count of bonds finds none, of the one within 5.5 Å that has the largest initial-state shift, against its own site in the perfect crystal (or, if it's on none, the mean of the sites), in eV", "methods_and_checks": ["Each is a ΔSCF shift in VASP, with a whole core hole, on r²SCAN's structure in a cell of 160 sites, and is positive for a higher binding energy. A small v is a vacancy. This method missed its lab check: r²SCAN's shifts of hosts' atoms were a mean 56% off those measured for the same bonds at surfaces, at interfaces and in films, mostly too large at charged defects and too small at neutral ones, and its shifts of guests were 89% off. That of Si–H in silicon had the wrong sign, and no metal's line was checked."], "members": [{"member": "B_Al–O_N(+1)", "note": "The N is on or near a site of its own, 1.5 Å from the nearest part of the defect, and has 1 B at 1.53 Å and 3 Al at 1.96 to 1.98 Å.", "r²SCAN": 1.3, "HSE06": 1.31, "PBEsol": 1.25}, {"member": "Ga_Al–O_N(+1)", "note": "The N is on or near a site of its own, 1.9 Å from the nearest part of the defect, and has 3 Al at 1.89 to 1.90 Å and 1 Ga at 1.90 Å.", "r²SCAN": 0.73, "HSE06": 0.74, "PBEsol": 0.72}, {"member": "Mg_Al–O_N(0)", "note": "The N is on or near a site of its own, 2.0 Å from the nearest part of the defect, and has 3 Al at 1.84 to 1.85 Å and 1 Mg at 2.00 Å.", "r²SCAN": -0.68, "HSE06": -0.69, "PBEsol": -0.64}], "agreement": {"margin": 0.1, "all methods": {"on_each_member's_sign": {"agree": 3, "disagree": 0}, "on_each_pair's_order": {"agree": 3, "disagree": 0}}, "HSE06 against r²SCAN": {"on_each_member's_sign": {"agree": 3, "disagree": 0}, "on_each_pair's_order": {"agree": 3, "disagree": 0}, "mean_difference": 0.00333, "mean_absolute_difference_as_percent_of_the_mean_size": 1.1, "mean_absolute_difference_in_changes_between_members_as_percent_of_their_mean_size": 1.0}, "PBEsol against r²SCAN": {"on_each_member's_sign": {"agree": 3, "disagree": 0}, "on_each_pair's_order": {"agree": 3, "disagree": 0}, "mean_difference": -0.00667, "mean_absolute_difference_as_percent_of_the_mean_size": 3.7, "mean_absolute_difference_in_changes_between_members_as_percent_of_their_mean_size": 4.5}}}, {"quantity": "the Al 2p shift of the defect's own Al, or else of the one whose bonds it changes most, or if our count of bonds finds none, of the one within 5.5 Å that has the largest initial-state shift, against its own site in the perfect crystal (or, if it's on none, the mean of the sites), in eV", "methods_and_checks": ["Each is a ΔSCF shift in VASP, with a whole core hole, on r²SCAN's structure in a cell of 160 sites, and is positive for a higher binding energy. A small v is a vacancy. This method missed its lab check: r²SCAN's shifts of hosts' atoms were a mean 56% off those measured for the same bonds at surfaces, at interfaces and in films, mostly too large at charged defects and too small at neutral ones, and its shifts of guests were 89% off. That of Si–H in silicon had the wrong sign, and no metal's line was checked. In our tests on a few gas molecules, the frozen core of this PAW file for Al put two Al 2p shifts a mean 0.15 eV (12%) off all-electron ΔSCF's in PySCF."], "members": [{"member": "B_Al–O_N(-1)", "note": "The Al is on or near a site of its own, 1.8 Å from the nearest part of the defect, and has 1 O at 1.83 Å and 3 N at 1.87 to 1.88 Å.", "r²SCAN": 0.01, "HSE06": 0.01, "PBEsol": -0.02}, {"member": "Be_Al–O_N(0)", "note": "The Al is on or near a site of its own, 1.8 Å from the nearest part of the defect, and has 1 O at 1.84 Å and 3 N at 1.87 to 1.88 Å.", "r²SCAN": 0.48, "HSE06": 0.48, "PBEsol": 0.45}, {"member": "Ca_Al–O_N(0)", "note": "The Al is on or near a site of its own, 1.9 Å from the nearest part of the defect, and has 3 N at 1.85 to 1.89 Å and 1 O at 1.88 Å.", "r²SCAN": 0.66, "HSE06": 0.67, "PBEsol": 0.61}, {"member": "Ga_Al–O_N(-1)", "note": "The Al is on or near a site of its own, 1.8 Å from the nearest part of the defect, and has 1 O at 1.76 Å and 3 N at 1.87 to 1.89 Å.", "r²SCAN": -0.27, "HSE06": -0.28, "PBEsol": -0.28}, {"member": "Ge_Al–O_N(-2)", "note": "The Al is on or near a site of its own, 1.8 Å from the nearest part of the defect, and has 1 O at 1.78 Å and 3 N at 1.88 Å.", "r²SCAN": -0.41, "HSE06": -0.4, "PBEsol": -0.44}, {"member": "Ge_Al–O_N(0)", "note": "The Al is on or near a site of its own, 1.8 Å from the nearest part of the defect, and has 1 O at 1.81 Å and 3 N at 1.89 to 1.90 Å. Another Al's initial-state shift in r²SCAN is the other way, -0.23 eV against this one's +0.29.", "r²SCAN": 0.31, "HSE06": 0.32, "PBEsol": 0.3}, {"member": "Hf_Al–O_N(-2)", "note": "The Al is on or near a site of its own, 1.9 Å from the nearest part of the defect, and has 1 O at 1.88 Å and 3 N at 1.95 to 1.97 Å.", "r²SCAN": -1.43, "HSE06": -1.41, "PBEsol": -1.36}, {"member": "Hf_Al–O_N(0)", "note": "The Al is on or near a site of its own, 1.8 Å from the nearest part of the defect, and has 1 O at 1.79 Å and 3 N at 1.86 to 1.89 Å. Another Al's initial-state shift in r²SCAN is the other way, -0.58 eV against this one's +0.28.", "r²SCAN": 0.29, "HSE06": 0.3, "PBEsol": 0.27}, {"member": "Li_Al–O_N(-1)", "note": "The Al is on or near a site of its own, 1.8 Å from the nearest part of the defect, and has 1 O at 1.85 Å and 3 N at 1.87 to 1.88 Å. Another Al's initial-state shift in r²SCAN is the other way, -0.80 eV against this one's +0.08.", "r²SCAN": 0.18, "HSE06": 0.18, "PBEsol": 0.14}], "agreement": {"margin": 0.1, "all methods": {"on_each_member's_sign": {"agree": 8, "disagree": 0, "too_close_to_tell": 1}, "on_each_pair's_order": {"agree": 35, "disagree": 0, "too_close_to_tell": 1}}, "HSE06 against r²SCAN": {"on_each_member's_sign": {"agree": 8, "disagree": 0, "too_close_to_tell": 1}, "on_each_pair's_order": {"agree": 35, "disagree": 0, "too_close_to_tell": 1}, "mean_difference": 0.00556, "mean_absolute_difference_as_percent_of_the_mean_size": 1.7, "mean_absolute_difference_in_changes_between_members_as_percent_of_their_mean_size": 1.4}, "PBEsol against r²SCAN": {"on_each_member's_sign": {"agree": 8, "disagree": 0, "too_close_to_tell": 1}, "on_each_pair's_order": {"agree": 35, "disagree": 0, "too_close_to_tell": 1}, "mean_difference": -0.0167, "mean_absolute_difference_as_percent_of_the_mean_size": 7.2, "mean_absolute_difference_in_changes_between_members_as_percent_of_their_mean_size": 5.0}}}]}